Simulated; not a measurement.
{"material": "Pna2₁ ZnGeN₂(010) on P-4m2 InGaP₂(112) [zincblende (110)]", "family": "junctions of semiconductors and insulators", "design": {"substrate": "InGaP2", "film": "ZnGeN2", "fit": 1}, "method": "One abrupt interface between two stoichiometric slabs in vacuum, at 0 K, with the film strained to the substrate. Indices are on the axes of each space group's standard setting. Each crystal was relaxed beforehand in r²SCAN+rVV10 in VASP. The learned potential PET-MAD ranked its faces and endings, and with D3 chose the arrangement, and but for magnetic metals and some other magnets set the film's thinning and inner displacements and each slab's far face, which DFT holds as they are. r²SCAN+rVV10 in our DFT code (PAW, 480 eV, dipole correction) relaxed up to 6 Å on each side of the interface, and the same atoms of each slab alone, for up to three pairs of endings. The values are those of the pair with the highest work of separation less the cost of its two cuts, which is the potential's less what the bare slabs gain in DFT. Band edges are those of the unstrained bulk crystals in HSE06, plus any spin–orbit shift from r²SCAN in VASP, lined up by the atoms' potentials in each slab's middle, and followed to the interface along any field there.", "check_against_measurements": {"summary": "The valence offsets were compared with published measurements on 103 pairs, whatever face was measured, and the conduction offsets on 40, many of them derived from measured gaps. They were 0.91 and 0.93 eV off (root mean square). Half of the valence offsets were within 0.38 eV, but 19 missed by over 1 eV, and the worst by 3.9 eV. Sorted afterwards, those with a face that is said to be made neutral by a partly filled plane, or with a warning of a field, did no better than predicting no change, and those with a gap of over 6 eV were about 1.2 eV off. The work and the dipole are unchecked. About a fifth of the library was added after this comparison: most of its magnets, ordered alloys and semimetals, every crystal of over 24 atoms, and those with Pr, Nd or a noble gas.", "properties": {"valence offset": {"bar": "missed, with a mean error in a change of 0.92 eV, against a bar of 0.35 and 1.76 for predicting no change", "least_change_taken_as_resolved": "0.95 eV"}, "conduction offset": {"bar": "missed, with a mean error in a change of 0.70 eV, against a bar of 0.35 and 1.42 for predicting no change", "least_change_taken_as_resolved": "0.95 eV"}}}, "warnings": ["InGaP₂ is a small ordered cell, which stands for a crystal whose mixed atoms are usually disordered. Its gap and band edges may differ from a random one's by a few tenths of an eV.", "Nothing tests how far the two crystals would react in time, or whether this interface could be grown. Other faces, endings or oxygen contents can give very different values."], "substrate": {"formula": "InGaP2", "space_group": "P-4m2", "lattice_lengths_A": [3.985, 3.985, 5.709], "face": "(112)", "cells_in_the_ending": 1, "outer_planes_before_relaxing": "InGaP₂, InGaP₂ at 2.1 Å", "on_the_relaxed_bare_face": "each element's outermost atom lies at a depth of 0.0 Å for P, 0.7 Å for In and 0.8 Å for Ga", "hse06_gap_eV": 1.78, "r2scan_rvv10_gap_without_spin_orbit_coupling_eV": 1.39, "spin_orbit_coupling_included": true, "bare_ionisation_energy_eV": 5.57, "bare_electron_affinity_eV": 3.79}, "film": {"formula": "ZnGeN2", "space_group": "Pna2_1", "lattice_lengths_A": [5.439, 6.42, 5.182], "face": "(010)", "cells_in_the_ending": 1, "outer_planes_before_relaxing": "ZnGeN₂, ZnGeN₂ at 1.7 Å", "on_the_relaxed_bare_face": "each element's outermost atom lies at a depth of 0.0 Å for N, 0.3 Å for Zn and 0.4 Å for Ge", "note": "The lattice lengths are the unstrained crystal's, and the bare levels the strained film's.", "hse06_gap_eV": 3.26, "r2scan_rvv10_gap_without_spin_orbit_coupling_eV": 2.27, "spin_orbit_coupling_included": true, "bare_ionisation_energy_eV": 7.0, "bare_electron_affinity_eV": 3.74}, "fit": "3 cells of ZnGeN₂(010) on 2 of InGaP₂(112), with [100] along [1-10], in 90.4 Å² and 232 atoms; the film is strained by +3.6% and +3.2% in the plane and −1.9% along its normal", "values": {"valence_offset_eV": -1.31, "conduction_offset_eV": 0.17, "work_of_separation_J_per_m2": 1.51, "shortest_distance_across_A": 1.72, "interface_dipole_eV": 0.12, "alignment": "straddling (type I), with the lower conduction edge in InGaP₂ and the higher valence edge in InGaP₂"}, "standard_errors": {}, "definitions": {"valence_offset_eV": "The film's valence edge less the substrate's.", "conduction_offset_eV": "The film's conduction edge less the substrate's.", "work_of_separation_J_per_m2": "The energy to part the interface into two relaxed slabs, with the film still strained.", "shortest_distance_across_A": "The shortest distance between an atom of the substrate and one of the film.", "interface_dipole_eV": "How far joining raises the film's levels against the substrate's, from where a common vacuum level puts them."}, "search": ["the learned potential PET-MAD, with D3's dispersion, relaxed 64 placings of 2 pairs of endings, and has a work of separation of 1.46 J/m² for this one", "InGaP₂ ends, before relaxing and in one cell of its face, in InGaP₂, InGaP₂ at 2.1 Å", "ZnGeN₂ ends, before relaxing and in one cell of its face, in ZnGeN₂, ZnGeN₂ at 1.7 Å", "InGaP₂'s indices are on its ordered cell's axes, and its (112) is the (110) face of its parent zincblende"], "other_endings": ["in the same DFT with ZnGeN₂ ending in another arrangement of the same planes, which ranks 0.22 J/m² behind: valence offset −1.45 eV, conduction offset +0.03 eV, dipole −0.05 eV and work of separation 1.31 J/m², with a bare ionisation energy of 6.97 eV for ZnGeN₂ and N–P nearest across (its joined cell's furthest atom, of In, moved 0.76 Å)"], "bonding": "shortest distance across 1.72 Å (N–P, the film's atom first); contacts within 1.17 times their covalent radii and 0.7 Å of both atoms' shortest: N–P 3.3 per nm² at 1.72–1.79 Å, N–Ga 1.1 per nm² at 2.05 Å, N–In 1.1 per nm² at 2.26 Å, Zn–P 2.2 per nm² at 2.28–2.41 Å, Ge–Ga 2.2 per nm² at 2.40–2.52 Å, Ge–In 1.1 per nm² at 2.54 Å", "structure": {"cell_A": [[5.635, 0.0, 0.0], [0.0, 16.044, 0.0], [0.0, 0.0, 53.76]], "symbols": "P In Ga P P In Ga P P In Ga P P In Ga P P In Ga P P In Ga P P In Ga P P In Ga P P In Ga P P In Ga P P In Ga P P In Ga P P In Ga P P In Ga P P In Ga P P In Ga P P In Ga P P In Ga P P In Ga P P In Ga P P In Ga P P In Ga P N Ge Zn N N Zn Ge N N Ge Zn N N Zn Ge N N Ge Zn N N Zn Ge N N Ge Zn N N Zn Ge N N Ge Zn N N Zn Ge N N Ge Zn N N Zn Ge N N Ge Zn N N Zn Ge N N Ge Zn N N Zn Ge N N Ge Zn N N Zn Ge N N Ge Zn N N Zn Ge N N Ge Zn N N Zn Ge N N Ge Zn N N Zn Ge N N Ge Zn N N Zn Ge N N Ge Zn N N Zn Ge N N Ge Zn N N Zn Ge N N Ge Zn N N Zn Ge N N Ge Zn N N Zn Ge N N Ge Zn N N Zn Ge N", "substrate_atoms": 88, "positions_from_the_learned_potential_A": [[4.18, 1.66, 7.16], [5.26, 3.82, 7.82], [5.23, 7.75, 7.89], [3.95, 5.89, 7.32], [1.4, 7.71, 9.38], [2.82, 1.78, 9.34], [2.81, 5.79, 9.41], [1.41, 3.87, 9.56], [4.22, 5.73, 11.36], [5.62, 7.84, 11.49], [5.62, 3.8, 11.48], [4.18, 1.89, 11.51], [1.41, 3.74, 13.38], [2.82, 5.83, 13.46], [2.82, 1.82, 13.46], [1.41, 7.92, 13.55], [4.23, 1.76, 15.38], [-0.0, 3.85, 15.47], [-0.0, 7.86, 15.47], [4.23, 5.95, 15.55], [1.41, 7.8, 17.39], [2.82, 1.87, 17.47], [2.82, 5.89, 17.47], [1.41, 3.97, 17.56], [4.23, 5.83, 19.39], [-0.0, 7.92, 19.48], [-0.0, 3.91, 19.48], [4.23, 1.99, 19.56], [1.41, 3.85, 21.4], [2.82, 5.94, 21.48], [2.82, 1.93, 21.48], [1.41, 0.01, 21.57], [4.2, 1.85, 23.47], [0.01, 3.94, 23.52], [5.58, 7.93, 23.39], [4.21, 6.0, 23.64], [1.45, 7.9, 25.16], [2.84, 1.97, 25.63], [2.8, 6.07, 25.62], [1.46, 4.09, 25.64], [3.89, 6.26, 27.79], [5.55, 15.79, 27.59], [0.66, 3.67, 27.79], [4.34, 2.09, 27.74], [4.18, 9.68, 7.16], [5.26, 11.84, 7.82], [5.23, 15.77, 7.89], [3.95, 13.91, 7.32], [1.4, 15.73, 9.38], [2.82, 9.8, 9.34], [2.81, 13.81, 9.41], [1.41, 11.9, 9.56], [4.22, 13.75, 11.36], [5.62, 15.86, 11.49], [5.62, 11.82, 11.48], [4.18, 9.91, 11.51], [1.41, 11.76, 13.38], [2.82, 13.86, 13.46], [2.82, 9.84, 13.46], [1.41, 15.95, 13.55], [4.23, 9.78, 15.38], [-0.0, 11.88, 15.47], [-0.0, 15.89, 15.47], [4.23, 13.97, 15.55], [1.41, 15.83, 17.39], [2.82, 9.9, 17.47], [2.82, 13.91, 17.47], [1.41, 11.99, 17.56], [4.23, 13.85, 19.39], [-0.0, 15.94, 19.48], [-0.0, 11.93, 19.48], [4.23, 10.01, 19.56], [1.41, 11.87, 21.4], [2.82, 13.96, 21.48], [2.82, 9.95, 21.48], [1.41, 8.03, 21.57], [4.23, 9.86, 23.33], [5.56, 11.97, 23.4], [0.01, 16.0, 23.5], [4.22, 14.1, 23.62], [1.35, 15.91, 25.5], [2.87, 9.96, 25.43], [2.75, 13.99, 25.5], [1.47, 12.06, 25.34], [4.03, 13.56, 27.53], [0.11, 7.92, 27.19], [0.12, 11.99, 27.2], [4.5, 10.05, 27.3], [0.57, 2.22, 46.6], [4.66, 1.5, 46.18], [0.47, 14.8, 46.32], [4.38, 15.77, 46.35], [3.5, 2.38, 45.06], [1.64, 1.57, 45.02], [3.48, 4.28, 44.95], [1.69, 15.53, 44.86], [4.5, 15.53, 43.44], [0.67, 4.25, 43.35], [4.42, 1.58, 43.31], [0.72, 2.36, 43.28], [1.49, 15.73, 41.88], [3.43, 14.96, 41.79], [1.53, 1.59, 41.78], [3.33, 2.17, 41.7], [0.52, 2.17, 40.3], [4.35, 1.59, 40.22], [0.61, 14.96, 40.21], [4.31, 15.73, 40.12], [3.53, 2.36, 38.72], [1.59, 1.58, 38.64], [3.49, 4.26, 38.63], [1.69, 15.54, 38.55], [4.51, 15.54, 37.15], [0.67, 4.26, 37.07], [4.41, 1.58, 37.06], [0.71, 2.36, 36.97], [1.49, 15.73, 35.58], [3.43, 14.96, 35.49], [1.53, 1.59, 35.48], [3.33, 2.17, 35.4], [0.52, 2.17, 34.0], [4.35, 1.59, 33.94], [0.61, 14.94, 33.92], [4.31, 15.73, 33.82], [3.54, 2.37, 32.45], [1.63, 1.57, 32.38], [3.48, 4.26, 32.38], [1.69, 15.53, 32.23], [4.5, 15.58, 30.86], [0.65, 4.25, 30.84], [4.51, 1.62, 30.84], [0.77, 2.38, 30.75], [1.43, 15.89, 29.26], [3.23, 15.05, 29.41], [1.62, 1.8, 29.17], [3.49, 2.28, 29.21], [0.57, 7.57, 46.6], [4.66, 6.84, 46.18], [0.47, 4.1, 46.32], [4.38, 5.08, 46.35], [3.5, 7.73, 45.06], [1.64, 6.92, 45.02], [3.48, 9.62, 44.95], [1.69, 4.84, 44.86], [4.5, 4.83, 43.44], [0.67, 9.6, 43.35], [4.42, 6.93, 43.31], [0.72, 7.7, 43.28], [1.49, 5.04, 41.88], [3.43, 4.27, 41.79], [1.53, 6.94, 41.78], [3.33, 7.52, 41.7], [0.52, 7.52, 40.3], [4.35, 6.94, 40.22], [0.61, 4.27, 40.21], [4.31, 5.04, 40.12], [3.53, 7.71, 38.72], [1.59, 6.93, 38.64], [3.49, 9.61, 38.63], [1.69, 4.84, 38.55], [4.51, 4.84, 37.15], [0.67, 9.61, 37.07], [4.41, 6.93, 37.06], [0.71, 7.71, 36.97], [1.49, 5.04, 35.58], [3.43, 4.27, 35.49], [1.53, 6.94, 35.48], [3.33, 7.52, 35.4], [0.52, 7.52, 34.0], [4.35, 6.94, 33.92], [0.6, 4.27, 33.93], [4.31, 5.04, 33.84], [3.53, 7.72, 32.43], [1.61, 6.95, 32.37], [3.49, 9.62, 32.35], [1.69, 4.86, 32.27], [4.49, 4.85, 30.91], [0.7, 9.61, 30.81], [4.42, 6.94, 30.79], [0.7, 7.69, 30.72], [1.35, 4.93, 29.24], [3.42, 4.39, 29.25], [1.43, 6.93, 29.16], [3.27, 7.29, 29.08], [0.57, 12.92, 46.6], [4.66, 12.19, 46.18], [0.47, 9.45, 46.32], [4.38, 10.43, 46.35], [3.5, 13.07, 45.06], [1.64, 12.27, 45.02], [3.48, 14.97, 44.95], [1.69, 10.19, 44.86], [4.5, 10.18, 43.44], [0.67, 14.95, 43.35], [4.42, 12.28, 43.31], [0.72, 13.05, 43.28], [1.49, 10.39, 41.88], [3.43, 9.62, 41.79], [1.53, 12.28, 41.78], [3.33, 12.87, 41.7], [0.52, 12.86, 40.3], [4.35, 12.28, 40.22], [0.61, 9.61, 40.21], [4.31, 10.38, 40.12], [3.53, 13.06, 38.72], [1.59, 12.28, 38.64], [3.49, 14.95, 38.63], [1.69, 10.19, 38.55], [4.51, 10.19, 37.15], [0.67, 14.95, 37.07], [4.41, 12.28, 37.06], [0.71, 13.06, 36.97], [1.49, 10.39, 35.58], [3.43, 9.62, 35.49], [1.53, 12.28, 35.48], [3.33, 12.87, 35.4], [0.52, 12.86, 34.0], [4.35, 12.28, 33.91], [0.6, 9.6, 33.94], [4.32, 10.39, 33.84], [3.54, 13.05, 32.39], [1.59, 12.27, 32.33], [3.49, 14.94, 32.36], [1.69, 10.18, 32.32], [4.53, 10.18, 30.86], [0.66, 14.97, 30.76], [4.44, 12.27, 30.68], [0.72, 13.09, 30.62], [1.67, 10.38, 29.48], [3.41, 9.52, 29.23], [1.52, 12.19, 29.13], [3.29, 13.06, 29.02]], "relaxed_positions_A": [[4.18, 1.66, 7.16], [5.26, 3.82, 7.82], [5.23, 7.75, 7.89], [3.95, 5.89, 7.32], [1.4, 7.71, 9.38], [2.82, 1.78, 9.34], [2.81, 5.79, 9.41], [1.41, 3.87, 9.56], [4.22, 5.73, 11.36], [5.62, 7.84, 11.49], [5.62, 3.8, 11.48], [4.18, 1.89, 11.51], [1.41, 3.74, 13.38], [2.82, 5.83, 13.46], [2.82, 1.82, 13.46], [1.41, 7.92, 13.55], [4.23, 1.76, 15.38], [0.0, 3.85, 15.47], [0.0, 7.86, 15.47], [4.23, 5.95, 15.55], [1.41, 7.8, 17.39], [2.82, 1.87, 17.47], [2.82, 5.89, 17.47], [1.41, 3.97, 17.56], [4.23, 5.83, 19.39], [0.0, 7.92, 19.48], [0.0, 3.91, 19.48], [4.23, 1.99, 19.56], [1.41, 3.85, 21.4], [2.82, 5.94, 21.48], [2.82, 1.93, 21.48], [1.41, 0.01, 21.57], [4.19, 1.85, 23.47], [0.0, 3.94, 23.53], [5.58, 7.94, 23.39], [4.21, 6.02, 23.64], [1.45, 7.92, 25.16], [2.84, 1.97, 25.64], [2.8, 6.08, 25.62], [1.46, 4.1, 25.63], [3.89, 6.25, 27.78], [5.55, 15.79, 27.59], [0.66, 3.67, 27.8], [4.35, 2.09, 27.76], [4.18, 9.68, 7.16], [5.26, 11.84, 7.82], [5.23, 15.77, 7.89], [3.95, 13.91, 7.32], [1.4, 15.73, 9.38], [2.82, 9.8, 9.34], [2.81, 13.81, 9.41], [1.41, 11.9, 9.56], [4.22, 13.75, 11.36], [5.62, 15.86, 11.49], [5.62, 11.82, 11.48], [4.18, 9.91, 11.51], [1.41, 11.76, 13.38], [2.82, 13.86, 13.46], [2.82, 9.84, 13.46], [1.41, 15.95, 13.55], [4.23, 9.78, 15.38], [0.0, 11.88, 15.47], [0.0, 15.89, 15.47], [4.23, 13.97, 15.55], [1.41, 15.83, 17.39], [2.82, 9.9, 17.47], [2.82, 13.91, 17.47], [1.41, 11.99, 17.56], [4.23, 13.85, 19.39], [0.0, 15.94, 19.48], [0.0, 11.93, 19.48], [4.23, 10.01, 19.56], [1.41, 11.87, 21.4], [2.82, 13.96, 21.48], [2.82, 9.95, 21.48], [1.41, 8.03, 21.57], [4.22, 9.87, 23.34], [5.57, 11.97, 23.4], [-0.0, 16.0, 23.5], [4.22, 14.1, 23.62], [1.34, 15.92, 25.49], [2.89, 9.96, 25.46], [2.75, 14.0, 25.51], [1.48, 12.06, 25.34], [4.04, 13.56, 27.54], [0.12, 7.89, 27.22], [0.14, 12.0, 27.21], [4.52, 10.05, 27.33], [0.57, 2.22, 46.62], [4.67, 1.5, 46.2], [0.47, 14.8, 46.34], [4.39, 15.78, 46.37], [3.5, 2.38, 45.07], [1.64, 1.57, 45.04], [3.49, 4.28, 44.97], [1.7, 15.54, 44.87], [4.51, 15.53, 43.46], [0.68, 4.25, 43.37], [4.42, 1.59, 43.32], [0.72, 2.36, 43.3], [1.49, 15.74, 41.89], [3.43, 14.97, 41.81], [1.54, 1.59, 41.8], [3.34, 2.17, 41.71], [0.52, 2.17, 40.32], [4.35, 1.59, 40.23], [0.61, 14.96, 40.22], [4.31, 15.74, 40.14], [3.54, 2.36, 38.74], [1.6, 1.59, 38.66], [3.49, 4.26, 38.65], [1.69, 15.54, 38.56], [4.51, 15.54, 37.17], [0.68, 4.26, 37.08], [4.42, 1.59, 37.08], [0.72, 2.37, 36.99], [1.49, 15.74, 35.59], [3.43, 14.97, 35.51], [1.54, 1.59, 35.5], [3.34, 2.17, 35.41], [0.52, 2.17, 34.02], [4.36, 1.59, 33.95], [0.61, 14.94, 33.93], [4.32, 15.74, 33.84], [3.54, 2.37, 32.47], [1.63, 1.58, 32.39], [3.48, 4.27, 32.39], [1.69, 15.54, 32.25], [4.5, 15.59, 30.88], [0.65, 4.25, 30.85], [4.52, 1.63, 30.85], [0.78, 2.38, 30.76], [1.43, 15.9, 29.27], [3.23, 15.06, 29.43], [1.64, 1.81, 29.18], [3.5, 2.3, 29.24], [0.57, 7.57, 46.62], [4.67, 6.85, 46.2], [0.47, 4.11, 46.34], [4.39, 5.08, 46.37], [3.5, 7.73, 45.07], [1.64, 6.92, 45.04], [3.49, 9.63, 44.97], [1.7, 4.84, 44.87], [4.51, 4.84, 43.46], [0.68, 9.6, 43.37], [4.42, 6.93, 43.32], [0.72, 7.71, 43.3], [1.49, 5.04, 41.89], [3.43, 4.27, 41.81], [1.54, 6.94, 41.8], [3.34, 7.52, 41.71], [0.52, 7.52, 40.32], [4.35, 6.94, 40.23], [0.61, 4.27, 40.22], [4.31, 5.04, 40.14], [3.54, 7.71, 38.74], [1.6, 6.94, 38.66], [3.49, 9.61, 38.65], [1.69, 4.84, 38.56], [4.51, 4.84, 37.17], [0.68, 9.61, 37.08], [4.42, 6.93, 37.08], [0.72, 7.71, 36.99], [1.49, 5.04, 35.59], [3.43, 4.27, 35.51], [1.54, 6.94, 35.5], [3.34, 7.52, 35.41], [0.52, 7.52, 34.02], [4.36, 6.95, 33.94], [0.6, 4.27, 33.94], [4.31, 5.05, 33.86], [3.54, 7.73, 32.45], [1.62, 6.96, 32.38], [3.5, 9.63, 32.37], [1.69, 4.86, 32.28], [4.5, 4.85, 30.93], [0.71, 9.6, 30.82], [4.42, 6.95, 30.79], [0.7, 7.69, 30.75], [1.35, 4.93, 29.26], [3.42, 4.41, 29.25], [1.43, 6.93, 29.18], [3.28, 7.29, 29.1], [0.57, 12.92, 46.62], [4.67, 12.19, 46.2], [0.47, 9.45, 46.34], [4.39, 10.43, 46.37], [3.5, 13.08, 45.07], [1.64, 12.27, 45.04], [3.49, 14.97, 44.97], [1.7, 10.19, 44.87], [4.51, 10.18, 43.46], [0.68, 14.95, 43.37], [4.42, 12.28, 43.32], [0.72, 13.05, 43.3], [1.49, 10.39, 41.89], [3.43, 9.62, 41.81], [1.54, 12.29, 41.8], [3.34, 12.87, 41.71], [0.52, 12.87, 40.32], [4.35, 12.29, 40.23], [0.61, 9.62, 40.22], [4.31, 10.39, 40.14], [3.54, 13.06, 38.74], [1.6, 12.28, 38.66], [3.49, 14.96, 38.65], [1.69, 10.19, 38.56], [4.51, 10.19, 37.17], [0.68, 14.96, 37.08], [4.42, 12.28, 37.08], [0.72, 13.06, 36.99], [1.49, 10.39, 35.59], [3.43, 9.62, 35.51], [1.54, 12.29, 35.5], [3.34, 12.87, 35.41], [0.52, 12.87, 34.02], [4.36, 12.28, 33.93], [0.61, 9.61, 33.95], [4.32, 10.4, 33.86], [3.55, 13.06, 32.41], [1.59, 12.27, 32.33], [3.49, 14.94, 32.37], [1.69, 10.18, 32.34], [4.54, 10.19, 30.89], [0.66, 14.97, 30.77], [4.45, 12.27, 30.69], [0.73, 13.09, 30.64], [1.68, 10.38, 29.5], [3.42, 9.51, 29.25], [1.54, 12.2, 29.15], [3.3, 13.07, 29.04]], "largest_force_eV_per_A": 0.029}, "run_times": ["structure search with the learned potential PET-MAD and D3 (232 atoms): 746 s on 16 vCPUs (AMD EPYC).", "r²SCAN+rVV10 potentials and edges of a bulk crystal in our DFT code, 2 runs (4 to 16 atoms): 5 to 10 s each on 16 vCPUs (AMD EPYC).", "HSE06 band edges of a bulk crystal in our DFT code, 2 runs (4 to 16 atoms): 8 to 16 s each on 16 vCPUs (AMD EPYC).", "r²SCAN+rVV10 relaxation of a slab in our DFT code, 5 runs (88 to 232 atoms): 117 to 1,459 s each on 16 vCPUs (AMD EPYC).", "r²SCAN+rVV10 single point of a slab in our DFT code, 5 runs (88 to 232 atoms): 66 to 338 s each on 16 vCPUs (AMD EPYC, Intel Xeon)."]}